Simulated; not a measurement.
{"formula": "AgW3O9F", "space_group": "Cc", "property": "elastic stiffness", "method": {"name": "r²SCAN, from the stresses under small strains with the atoms relaxed, at 0 K", "program": "dft", "known_error": "In our tests of r²SCAN on semiconductors and insulators without moments, the bulk modulus was typically 6% from the measured one (167 crystals), and the shear modulus 4%, mostly too high (57)."}, "notes": ["The values leave out spin–orbit coupling.", "The remaining notes are on the crystal's structure and ground state.", "r²SCAN puts Cu's and Ag's filled d levels too high, so such a compound's gap is typically 0.8 to 1.5 eV too narrow, and can close.", "With spin–orbit coupling a gap in r²SCAN is usually too narrow, so it needn't be nearer the real one than the gap without."], "caution": "Some of these results are doubtful; see the notes after them.", "values": {"bulk_modulus_GPa": null, "shear_modulus_GPa": null, "young_modulus_GPa": null, "poisson_ratio": null, "elastically_stable": null, "elastic_constants_GPa": null, "density_g_per_cm3": 7.27}, "structure": {"cell": {"a": 7.431, "b": 12.732, "c": 8.757, "beta": 114.9}, "sites": [["Ag", "4a", 0, 0.1276, 0], ["W", "4a", -0.0014, 0.3717, 0.4805], ["W", "4a", 0.2426, 0.3797, 0.9789], ["W", "4a", 0.2476, 0.1246, 0.4821], ["O", "4a", 0.0186, 0.0859, 0.4951], ["O", "4a", 0.0284, 0.3377, 0.0135], ["O", "4a", 0.141, 0.3752, 0.7563], ["O", "4a", 0.1664, 0.1273, 0.2669], ["O", "4a", 0.2036, 0.4791, 0.5042], ["O", "4a", 0.2046, 0.269, 0.5126], ["O", "4a", 0.3412, 0.2324, 1.0019], ["O", "4a", 0.3505, 0.0178, 0.0125], ["O", "4a", 0.3969, 0.1248, 0.7598], ["F", "4a", 0.4037, 0.3759, 0.2272]], "relaxed_in": "r²SCAN", "starting_structure": "a guess, made by putting other elements into another crystal's structure, and relaxing or resizing it with learned potentials"}, "ground_state": {"method": "r²SCAN", "program": "dft", "energy_above_hull_meV_per_atom": 8, "magnetic_order": "none"}, "notes_on_the_results": {"notes": ["A strain of about 1% moves atoms by up to 0.23 Å, too far for the stresses to be taken as linear in it, so there are no reliable elastic constants. The crystal is very soft along that motion, or unstable. Atoms of the site F move furthest, one of them roughly along [110], under the strain ε₂ = −1%, ε₄ = +1.5% (x along a and y in the plane of a and b).", "A linear fit to the stresses all the same gives, in GPa, C₁₁ = 157, C₁₂ = 111, C₁₃ = 71.1, C₂₂ = 213, C₂₃ = 62.1, C₃₃ = 180, C₄₄ = 9.3, C₅₅ = 12.4, C₆₆ = 40.6, C₁₅ = −2.6, C₂₅ = 1.3, C₃₅ = −2.5, C₄₆ = 2.2 (atoms relaxed under strains of about 1%, x along a and y in the plane of a and b). Hill's mean of those gives a bulk modulus of 114 GPa and a shear modulus of 26.0 GPa. These numbers may be far off, and don't count as results."]}, "run_times": {"this_property": ["r²SCAN relaxation in a fixed cell for the elastic constants, 8 runs (28 atoms, 63 k-points): from 55 s (8 steps) to 2.0 min (10 steps) on 16 vCPUs (AMD EPYC), summing to 11 min."]}}